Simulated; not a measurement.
{"formula": "RbSnBr2F", "space_group": "P2_1/m", "property": "band gap", "method": {"name": "HSE06, without phonons or spin–orbit coupling, but for the values that name the coupling", "program": "dft", "known_error": "In our tests on 31 oxides and halides of Zn, Cd, Ga, In, Ge, Sn or Sb, HSE06's gap was nearly always narrower than the measured one, by 0.55 eV on average."}, "notes": ["The change that spin–orbit coupling makes to the gap is from HSE06 made self-consistent with it.", "Coordinates of k are in the reciprocal axes of the conventional cell."], "structure": {"cell": {"a": 8.213, "b": 4.338, "c": 8.295, "beta": 107.65}, "sites": [["Rb", "2e", 0.1572, 0.25, 0.3663], ["Sn", "2e", 0.6386, 0.25, 0.1679], ["Br", "2e", 0.1424, 0.25, 0.8967], ["Br", "2e", 0.532, 0.25, 0.696], ["F", "2e", 0.8159, 0.25, 0.4033]], "relaxed_in": "r²SCAN+rVV10", "starting_structure": "a guess, made by putting other elements into another crystal's structure, and relaxing or resizing it with learned potentials"}, "values": {"band_gap_eV": 3.61, "gap_type": "direct", "valence_top_at": "zone-boundary point k = (0.5, 0, −0.5)", "conduction_bottom_at": "zone-boundary point k = (0.5, 0, −0.5)", "least_direct_gap_eV": 3.61, "band_gap_with_spin_orbit_eV": 3.55, "least_direct_gap_with_spin_orbit_eV": 3.55}, "ground_state": {"method": "r²SCAN+rVV10", "program": "dft", "energy_above_hull_meV_per_atom": 0, "band_gap_eV": 3.12, "band_gap_with_spin_orbit_eV": 3.06, "magnetic_order": "none"}, "run_times": {"this_property": ["HSE06 single point with band energies (10 atoms, 30 k-points, bands at 7 k-points): 14 s on 16 vCPUs (AMD EPYC).", "HSE06 single point (10 atoms, 12 k-points): 6 s on 16 vCPUs (AMD EPYC).", "HSE06+SOC single point (10 atoms, 12 k-points): 30 s on 16 vCPUs (AMD EPYC).", "Together these used 13 vCPU-minutes."]}}